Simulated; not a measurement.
{"formula": "Ca5P9", "space_group": "Fdd2", "property": "Bader charges", "method": {"name": "r²SCAN, with Bader's analysis of the density", "program": "our DFT code", "known_error": "In our tests on over 100 crystals, our DFT code's and VASP's mean charges of an element differed by 0.01 e in the median, and by about 0.3 e at most, in perchlorates, where our DFT code's match a calculation with all the electrons."}, "notes": ["Sites are numbered by element in the order of the structure's list, and are given only where an element's atoms differ by 0.05 e or more.", "A Bader charge is not an oxidation state: in a salt it's usually smaller, and in an alloy it also counts how the atoms share the space.", "Our own script averages the atoms' charges, and gives any maximum of the density on a bond between two like atoms of a non-metal or metalloid to those atoms.", "Electrons between the atoms, as in an electride, count as an atom's unless the density has a maximum there."], "structure": {"cell": {"a": 14.539, "b": 17.279, "c": 9.719}, "sites": [["Ca", "8a", 0, 0, 0], ["Ca", "16b", 0.0135, 0.1095, 0.3556], ["Ca", "16b", 0.0259, 0.189, 0.7769], ["P", "8a", 0, 0, 0.5754], ["P", "16b", 0.0325, 0.3291, 0.5943], ["P", "16b", 0.1072, 0.2391, 0.4848], ["P", "16b", 0.1107, 0.0383, 0.7106], ["P", "16b", 0.1156, 0.1748, 0.0525]], "relaxed_in": "r²SCAN", "starting_structure": "a guess, made by putting other elements into another crystal's structure, and relaxing or resizing it with learned potentials"}, "values": {"mean_charges_e": {"Ca": 1.45, "P": -0.8}, "charges_of_unlike_sites_e": {"P1": -0.69, "P2": -0.78, "P3": -1.17, "P4": -0.69, "P5": -0.64}, "mean_basin_volumes_Å3": {"Ca": 14.1, "P": 26.1}}, "ground_state": {"method": "r²SCAN", "program": "our DFT code", "energy_above_hull_meV_per_atom": 99, "magnetic_order": "none"}, "notes_on_the_results": {"notes": ["The remaining notes are on the crystal's structure and ground state.", "The ground state's Fermi level lies about 0.5 eV below a gap of about 0.5 eV, with 2 holes between them for every 28 atoms."]}, "run_times": {"this_property": ["Our DFT code, r²SCAN single point with Bader charges (28 atoms, 189 k-points): 38 s on 16 vCPUs (AMD EPYC)."]}}